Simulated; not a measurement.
{"series": "Substitutional Hf at the 1/2⟨110⟩ 60° dislocation in fcc elements", "what_changes": "the host", "about": "These values are gathered from the members' own records, and the series may have further members that aren't given here. A pair of members is compared in the methods that have both. The methods disagree on it if two put it in opposite orders, each by more than any stated margin, and it's otherwise too close to tell if one is within that margin. Signs are counted likewise. A percentage is null where the mean size is within the margin. Agreement between methods doesn't show that they're right.", "quantities": [{"quantity": "the binding energy at the best place found, in eV (positive for attraction)", "methods_and_checks": ["Plane-wave PAW DFT, on periodic arrays of dislocations 1 to 4 nm apart. PBEsol relaxed the structures, or RPBE those of Fe, Co and Ni, and the other methods are single points. This kind of calculation narrowly missed its check against measurements. r²SCAN gave 9 of 13 bindings within a factor of 1.5 (median error 18%), while H in Al, N in Fe, O in Ta and Ag in Al were 36 to 70% too weak. Differences between like cases had 13 of 16 signs right, but a median error of 53%, where 50% was allowed. That covers only the hosts Al, Fe, Ni, Cu, Ag, Ta and W."], "members": [{"member": "Al", "PBEsol": 0.14, "r²SCAN": 0.27, "RPBE": 0.15}, {"member": "Cu", "PBEsol": 0.5}, {"member": "Rh", "PBEsol": 0.7, "RPBE": 0.6}, {"member": "Ir"}, {"member": "Pt", "r²SCAN": 0.2, "RPBE": 0.2}, {"member": "Au", "note": "Its record lists doubts.", "PBEsol": 0.02, "r²SCAN": -0.03, "RPBE": -0.05}]}]}